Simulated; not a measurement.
{"title": "Ordered monolayers of R–SiMe₂(NMe₂) (R = octyl) on α-cristobalite SiO₂(101) with 4.9 single silanols per nm²", "method": "Plane-wave PAW DFT in VASP 6.6.1, at 0 K with no vibrations. rev-vdW-DF2 relaxed the structures, and r²SCAN+rVV10, optB88-vdW and BEEF-vdW are single points on those. The three vdW-DFs use VASP's recommended PAW datasets at 500 eV, and r²SCAN+rVV10 harder ones at 600 eV. The single points have real-space projectors, a dipole correction and on a metal a finer mesh of k-points than the relaxations. Smearing is Gaussian, of 0.15 eV on a metal and otherwise 0.03, and energies are extrapolated to none. At each density, rigid molecules with extended chains were packed from random starts, the learned potential PET-MAD-S with D3 relaxed and varied the best of those, and DFT relaxed the lowest few. The free molecule is the lowest of up to four conformers, with its chain extended.", "known_errors": "This kind of calculation missed our marks against measured monolayers, each of which was compared at its measured density, or else at the one with the lowest energy per molecule. For 33 layers the change of work function was off by 0.5 to 0.6 eV (69 to 87%, by the functional), mostly too negative, which is about as poor as guessing one value. Only 8 of those were measured from a clean face, and there rev-vdW-DF2 was off by 0.4 eV (56%). The tilts of 22 were off by 23° (109%), mostly too large. The thicknesses of 13 were off by 18%, and the densities of 18 by 19%, both mostly too small. The energies are unchecked. A second, harder search of 55 random layers found a packing over 0.1 eV lower for 3 of them, by up to 0.3 eV (16%). It moved their changes of work function, which depend strongly on the packing, by about 0.14 eV (12%) on average, and by up to 1.6 eV. Finer k-points moved 16 layers' energies by at most 0.02 eV (0.3% on average). The layer is a perfect crystal with at most three molecules in its cell, on a flat face. So small a cell can space the heads unevenly, which overstates a layer's crowding. A real layer has disordered chains, domains and pinholes, and may rebuild the face, as thiolates do on Cu, Ag and Au by binding adatoms. The search started from the stated form of the head, with acidic protons free to move, so another form may be lower. No barrier to forming the layer, or to its falling apart, was calculated. The energies leave out the entropy that a gas loses on binding, and any solvent, so they don't by themselves say which density forms. ", "face": {"name": "α-cristobalite SiO₂(101) with 4.9 single silanols per nm²", "made": "The slab was cut from the bulk crystal, with two sheets of tetrahedra. Its lowest layers are held at the bulk's places, and their cut bonds are capped with H. Its top was annealed with the learned potential PET-MAD-S 1.6, and r²SCAN+rVV10 then chose among several forms. It keeps the lattice constants of r²SCAN+rVV10, and was relaxed again in each layer's own cell."}, "molecule": {"formula": "C₁₂H₂₉NSi", "smiles": "CN(C)[Si](C)(C)CCCCCCCC", "R": "octyl"}, "equation": "O–H* + R–SiMe₂(NMe₂) → O–SiMe₂R* + HNMe₂", "notation": "* marks what is on the face, and a negative energy is downhill from the clean face and the gas. A tilt is from the face's normal, and the thickness runs from the clean face's highest atom to each molecule's highest, both other than H, and is averaged over the cell's molecules. The change of work function is that of the vacuum level over the face, against that under the slab. It leaves out band bending.", "layers": [{"molecules_per_nm²": 2.45, "area_per_molecule_Å²": 40.8, "molecules_in_the_cell": 2, "k_points": "2×2", "energy_of_the_equation_per_molecule_eV": {"rev-vdW-DF2": -1.31, "r²SCAN+rVV10": -1.36, "optB88-vdW": -1.7, "BEEF-vdW": -1.32}, "energy_per_area_in_rev-vdW-DF2_eV_per_nm²": -3.2, "change_of_work_function_eV": {"rev-vdW-DF2": -0.76, "r²SCAN+rVV10": -0.75, "optB88-vdW": -0.76, "BEEF-vdW": -0.76}, "tilt_of_each_tail_degrees": [61, 62], "thickness_Å": 6.8, "gauche_bonds_within_the_cell's_tails": 0, "each_molecule's_bonds_to_the_face_Å": ["Si–O 1.69", "Si–O 1.70"], "packings_relaxed_with_the_potential": 80, "DFT's_other_packings_above_it_eV_per_molecule": [0.02, 0.16]}], "structure_of_one_layer": {"molecules_per_nm²": 2.45, "cell_Å": [[7.455, -6.346, 0.0], [5.402, 6.346, 0.0], [0.0, 0.0, 42.0]], "atoms_Å": ["O 9.59 -2.07 2.33 held", "Si 10.32 -0.63 2.35 held", "H 10.81 -0.36 1.00 held", "O 9.27 0.52 2.77 held", "Si 5.98 -2.88 2.84 held", "H 5.46 -2.99 1.47 held", "O 7.45 -3.53 2.90 held", "O 6.11 -1.33 3.29 held", "Si 8.96 -3.16 3.35 held", "O 11.53 -0.60 3.41 held", "Si 9.11 1.71 3.87", "O 5.01 -3.67 3.89", "O 8.92 -2.50 4.85", "O 8.96 1.10 5.37", "O 7.77 -4.24 6.44", "Si 8.44 -2.77 6.38", "O 7.37 -1.65 6.90", "Si 9.59 1.27 6.86", "O 11.06 0.59 7.01", "O 4.37 -3.51 7.27", "Si 7.20 -5.40 7.43", "O 9.73 -2.65 7.37", "Si 7.22 -0.38 7.91", "O 8.57 0.54 7.89", "O 7.39 -4.95 8.98", "O 6.95 -0.80 9.46", "O 5.86 1.10 2.33 held", "Si 6.59 2.54 2.35 held", "H 7.08 2.81 1.00 held", "O 5.54 3.69 2.77 held", "Si 2.25 0.29 2.84 held", "H 1.73 0.18 1.47 held", "O 3.73 -0.36 2.90 held", "O 2.38 1.84 3.29 held", "Si 5.23 0.02 3.35 held", "O 7.81 2.58 3.41 held", "Si 5.38 4.88 3.87", "O 1.28 -0.50 3.90", "O 5.27 0.68 4.83", "O 5.17 4.24 5.35", "O 4.01 -1.08 6.33", "Si 4.71 0.39 6.33", "O 3.62 1.53 6.73", "Si 5.84 4.37 6.83", "O 7.32 3.70 6.87", "O 0.62 -0.41 7.22", "Si 3.41 -2.19 7.35", "O 5.94 0.49 7.39", "Si 3.50 2.73 7.84", "O 4.88 3.59 7.89", "O 3.30 -1.62 8.88", "H 4.11 -1.45 9.39", "O 3.22 2.15 9.35", "H 2.32 1.82 9.49", "Si 6.60 -5.34 10.43", "C 5.67 -6.94 10.21", "C 5.49 -3.87 10.77", "C 7.88 -5.54 11.80", "C 8.43 -6.97 11.98", "C 9.33 -7.11 13.21", "C 9.91 -8.52 13.39", "C 10.98 -8.60 14.47", "C 11.52 -10.02 14.69", "C 12.77 -10.07 15.58", "C 13.30 -11.49 15.77", "H 4.83 -6.86 9.51", "H 6.35 -7.73 9.84", "H 5.28 -7.29 11.17", "H 6.09 -2.95 10.66", "H 4.67 -3.83 10.04", "H 5.06 -3.89 11.78", "H 7.38 -5.22 12.74", "H 8.71 -4.83 11.66", "H 7.59 -7.69 12.07", "H 8.99 -7.28 11.08", "H 8.75 -6.83 14.12", "H 10.15 -6.38 13.14", "H 9.09 -9.23 13.61", "H 10.34 -8.85 12.43", "H 11.82 -7.93 14.20", "H 10.58 -8.21 15.43", "H 10.73 -10.66 15.12", "H 11.77 -10.47 13.71", "H 13.55 -9.43 15.14", "H 12.53 -9.63 16.57", "H 14.19 -11.51 16.42", "H 12.54 -12.15 16.23", "H 13.58 -11.94 14.80", "Si 6.66 0.19 10.81", "C 4.94 -0.21 11.44", "C 6.75 2.00 10.36", "C 7.96 -0.14 12.13", "C 8.34 -1.58 12.50", "C 9.43 -1.62 13.58", "C 10.08 -2.99 13.78", "C 11.20 -2.98 14.82", "C 11.90 -4.33 14.97", "C 13.00 -4.36 16.03", "C 13.67 -5.73 16.13", "H 4.17 0.18 10.75", "H 4.77 -1.28 11.62", "H 4.79 0.32 12.40", "H 6.40 2.60 11.22", "H 7.77 2.33 10.12", "H 6.10 2.25 9.51", "H 7.62 0.40 13.03", "H 8.88 0.40 11.80", "H 7.45 -2.14 12.85", "H 8.70 -2.11 11.59", "H 9.01 -1.26 14.53", "H 10.22 -0.89 13.31", "H 9.31 -3.73 14.08", "H 10.49 -3.35 12.81", "H 11.95 -2.21 14.54", "H 10.79 -2.66 15.80", "H 11.14 -5.11 15.20", "H 12.33 -4.61 13.99", "H 13.76 -3.59 15.79", "H 12.57 -4.08 17.01", "H 14.48 -5.74 16.87", "H 12.94 -6.51 16.43", "H 14.10 -6.04 15.16"]}, "run_times": ["rev-vdW-DF2 relaxation of a molecule in VASP, with the learned potential PET-MAD-S choosing the steps, 4 runs (43 atoms): 405 to 724 s each on 32 vCPUs (AMD EPYC).", "single points of a molecule in VASP, in rev-vdW-DF2, optB88-vdW, BEEF-vdW (43 atoms): 552 s on 32 vCPUs (AMD EPYC).", "single points of a molecule in VASP, in r²SCAN+rVV10 (43 atoms): 571 s on 32 vCPUs (AMD EPYC).", "rev-vdW-DF2 relaxation of a molecule in VASP, with the learned potential PET-MAD-S choosing the steps (10 atoms): 458 s on 8 vCPUs (AMD EPYC).", "single points of a molecule in VASP, in rev-vdW-DF2, optB88-vdW, BEEF-vdW (10 atoms): 708 s on 8 vCPUs (AMD EPYC).", "single points of a molecule in VASP, in r²SCAN+rVV10 (10 atoms): 599 s on 8 vCPUs (AMD EPYC).", "search over packings with the learned potential PET-MAD-S and D3 (122 atoms): 1,327 s on 32 vCPUs (AMD EPYC).", "rev-vdW-DF2 relaxation in VASP, with the learned potential PET-MAD-S choosing the steps, 6 runs (56 to 122 atoms): 778 to 10,874 s each on 32 vCPUs (AMD EPYC, Intel Xeon).", "single points in VASP, in rev-vdW-DF2, optB88-vdW, BEEF-vdW, 2 runs (56 to 122 atoms): 655 to 983 s each on 32 vCPUs (AMD EPYC).", "single points in VASP, in r²SCAN+rVV10, 2 runs (56 to 122 atoms): 595 to 680 s each on 32 vCPUs (AMD EPYC).", "single points in VASP, in rev-vdW-DF2, with spin (122 atoms): 548 s on 32 vCPUs (AMD EPYC)."]}